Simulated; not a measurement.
{"material": "amorphous Al₄₄Si₄₀Ta₁₆ oxynitride with 16% N", "family": "silicate, aluminate and oxynitride glasses", "design": {"Al": 44, "Mg": 0, "Sr": 0, "La": 0, "Y": 0, "Sc": 0, "Ta": 16, "Ti": 0, "nitrogen": 16}, "nominal_atomic_percent": {"Al": 16.16, "Si": 14.69, "Ta": 5.88, "O": 53.14, "N": 10.12}, "method": "One small cell of this glass, which a learned potential quenched from the melt. r²SCAN in the DFT code relaxed the atoms without spin, in a cell whose volume the potential had set, and HSE06 was run on the result. A gap lies between a cell's highest filled and lowest empty levels at Γ, so tail and defect states count. The formation energy is from the elements' crystals and O₂ and N₂ molecules, with no correction. The quench is many orders of magnitude faster than any real melt's, and the glass has no hydrogen or pores, so a deposited film may be denser or lighter. This composition may crystallise, unmix or lose nitrogen when it is really melted.", "check_against_measurements": "None of these values has been checked against measurements.", "atoms_in_the_cell": {"Al": 13, "N": 8, "O": 44, "Si": 12, "Ta": 5}, "shows_crystalline_order": false, "formation_energy_ev_per_atom": -2.677, "r2scan_gap_ev": 2.906, "hse06_gap_ev": 3.864, "relaxation": {"converged": true, "steps": 7, "energy_change_ev": -0.153, "largest_force_left_ev_per_angstrom": 0.012}, "structure_from_the_learned_potential": {"cubic_cell_side_angstrom": 10.254, "positions_angstrom": {"Al": [[5.862, 0.181, 3.822], [7.995, 1.155, 1.655], [4.268, 9.719, 9.369], [0.668, 5.129, 1.125], [4.204, 6.14, 7.07], [1.551, 1.296, 8.941], [4.975, 3.117, 5.77], [9.507, 9.242, 1.419], [6.216, 8.702, 1.216], [3.268, 9.02, 2.733], [7.08, 3.245, 3.593], [3.183, 9.287, 7.002], [2.358, 6.631, 5.19]], "N": [[6.294, 9.453, 5.347], [2.629, 5.145, 1.17], [2.429, 9.712, 8.714], [7.521, 4.654, 2.425], [10.248, 3.546, 1.911], [2.215, 1.961, 0.355], [0.479, 6.772, 5.068], [9.347, 4.879, 10.225]], "O": [[0.265, 8.73, 0.122], [4.427, 1.11, 4.157], [2.449, 0.07, 5.829], [5.091, 8.336, 10.122], [6.555, 6.869, 3.978], [3.027, 8.085, 1.328], [7.897, 2.621, 0.801], [9.884, 8.64, 3.013], [7.128, 7.254, 1.475], [5.629, 6.922, 6.42], [4.554, 3.214, 9.374], [5.048, 5.841, 1.923], [2.33, 0.28, 2.807], [8.107, 7.641, 5.991], [1.906, 2.718, 7.937], [4.516, 5.832, 8.906], [2.224, 7.969, 3.8], [3.177, 2.868, 5.715], [8.571, 2.932, 8.197], [9.776, 0.76, 1.718], [6.907, 4.665, 9.004], [9.48, 1.377, 6.282], [6.999, 1.411, 3.114], [4.539, 2.969, 1.663], [0.518, 6.358, 2.319], [4.672, 0.812, 0.087], [2.442, 2.964, 3.133], [2.186, 7.099, 9.371], [7.703, 9.737, 1.15], [0.62, 3.635, 5.816], [5.132, 9.275, 2.612], [9.103, 5.421, 7.576], [2.563, 5.219, 6.695], [10.099, 0.879, 8.781], [4.863, 9.845, 7.625], [0.583, 1.676, 4.125], [5.832, 1.731, 6.333], [0.339, 8.084, 7.814], [7.546, 0.401, 7.736], [5.077, 4.364, 7.049], [5.475, 3.718, 4.199], [8.522, 3.14, 4.58], [3.162, 7.59, 6.503], [3.259, 5.496, 4.159]], "Si": [[9.851, 2.504, 5.175], [5.369, 4.394, 8.679], [8.538, 4.448, 8.799], [2.024, 3.657, 6.65], [8.652, 3.988, 1.294], [3.957, 2.242, 0.323], [8.902, 1.38, 7.811], [1.265, 8.456, 9.159], [6.208, 0.223, 6.758], [6.553, 7.726, 5.394], [6.648, 6.12, 2.496], [0.613, 7.462, 3.452]], "Ta": [[1.056, 1.992, 1.96], [3.721, 4.43, 2.686], [9.676, 6.947, 6.632], [3.587, 6.625, 0.355], [2.622, 1.317, 4.461]]}}, "structure_relaxed_by_dft": {"cubic_cell_side_angstrom": 10.254, "positions_angstrom": {"Al": [[5.865, 0.187, 3.814], [7.981, 1.159, 1.636], [4.28, 9.728, 9.387], [0.668, 5.118, 1.139], [4.217, 6.124, 7.077], [1.535, 1.335, 8.968], [4.965, 3.101, 5.754], [9.52, 9.25, 1.44], [6.221, 8.692, 1.212], [3.267, 8.981, 2.737], [7.082, 3.255, 3.597], [3.2, 9.282, 7.002], [2.334, 6.588, 5.224]], "N": [[6.274, 9.455, 5.344], [2.623, 5.14, 1.171], [2.438, 9.723, 8.718], [7.512, 4.666, 2.428], [10.21, 3.536, 1.897], [2.234, 1.978, 0.371], [0.463, 6.756, 5.083], [9.325, 4.895, 10.227]], "O": [[0.294, 8.734, 0.147], [4.439, 1.128, 4.18], [2.479, 0.034, 5.8], [5.074, 8.334, 10.143], [6.53, 6.888, 3.976], [2.988, 8.066, 1.326], [7.888, 2.626, 0.784], [9.905, 8.656, 3.03], [7.141, 7.255, 1.481], [5.643, 6.925, 6.444], [4.571, 3.176, 9.332], [5.029, 5.862, 1.936], [2.347, 0.235, 2.84], [8.1, 7.663, 5.995], [1.89, 2.721, 7.936], [4.51, 5.81, 8.9], [2.232, 7.921, 3.811], [3.167, 2.857, 5.71], [8.588, 2.938, 8.187], [9.781, 0.785, 1.691], [6.905, 4.667, 8.981], [9.509, 1.389, 6.288], [6.989, 1.419, 3.098], [4.586, 3.007, 1.626], [0.477, 6.349, 2.322], [4.69, 0.81, 0.113], [2.48, 2.947, 3.082], [2.186, 7.11, 9.359], [7.707, 9.734, 1.163], [0.621, 3.642, 5.81], [5.125, 9.268, 2.62], [9.139, 5.415, 7.564], [2.547, 5.214, 6.718], [10.091, 0.89, 8.795], [4.878, 9.852, 7.641], [0.597, 1.694, 4.119], [5.851, 1.738, 6.333], [0.321, 8.097, 7.83], [7.563, 0.401, 7.726], [5.073, 4.365, 7.025], [5.469, 3.723, 4.189], [8.524, 3.129, 4.579], [3.174, 7.58, 6.512], [3.241, 5.472, 4.174]], "Si": [[9.86, 2.51, 5.173], [5.365, 4.382, 8.65], [8.539, 4.454, 8.782], [2.017, 3.648, 6.642], [8.607, 4.0, 1.275], [3.981, 2.252, 0.329], [8.916, 1.39, 7.801], [1.254, 8.482, 9.151], [6.221, 0.23, 6.759], [6.538, 7.725, 5.393], [6.645, 6.128, 2.496], [0.608, 7.447, 3.467]], "Ta": [[1.037, 2.024, 1.976], [3.74, 4.434, 2.682], [9.652, 6.959, 6.638], [3.556, 6.629, 0.337], [2.631, 1.285, 4.446]]}}, "run_times": ["a learned potential's quench at 7 K/ps in LAMMPS, 4 melts to a run, 4 runs (400 to 403 atoms): 3,144 to 3,178 s each on 4 vCPUs (AMD EPYC).", "a learned potential's quench of 6 small cells in LAMMPS (82 atoms): 246 s on 4 vCPUs (AMD EPYC).", "r²SCAN relaxation, 6 runs (76 to 82 atoms): 32 to 70 s each on 16 vCPUs (AMD EPYC, Intel Xeon).", "r²SCAN single point, 6 runs (76 to 82 atoms): 5 to 12 s each on 16 vCPUs (AMD EPYC, Intel Xeon).", "HSE06 single point, 6 runs (76 to 82 atoms): 11 to 34 s each on 16 vCPUs (AMD EPYC, Intel Xeon)."]}